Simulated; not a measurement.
{"material": "Cmc2₁ Mg₂PN₃(100) on P4/ncc Sr₃SiO₅(110)", "family": "junctions of semiconductors and insulators", "design": {"substrate": "Sr3SiO5", "film": "Mg2PN3", "fit": 1}, "method": "One abrupt interface between two stoichiometric slabs in vacuum, at 0 K, with the film strained to the substrate. Indices are on the axes of each space group's standard setting. Each crystal was relaxed beforehand in r²SCAN+rVV10 in VASP. The learned potential PET-MAD ranked its faces and endings, and with D3 chose the arrangement, and but for magnetic metals and some other magnets set the film's thinning and inner displacements and each slab's far face, which DFT holds as they are. r²SCAN+rVV10 in our DFT code (PAW, 480 eV, dipole correction) relaxed up to 6 Å on each side of the interface, and the same atoms of each slab alone, for up to three pairs of endings. The values are those of the pair with the highest work of separation less the cost of its two cuts, which is the potential's less what the bare slabs gain in DFT. Band edges are those of the unstrained bulk crystals in HSE06, plus any spin–orbit shift from r²SCAN in VASP, lined up by the atoms' potentials in each slab's middle, and followed to the interface along any field there.", "check_against_measurements": {"summary": "The valence offsets were compared with published measurements on 103 pairs, whatever face was measured, and the conduction offsets on 40, many of them derived from measured gaps. They were 0.91 and 0.93 eV off (root mean square). Half of the valence offsets were within 0.38 eV, but 19 missed by over 1 eV, and the worst by 3.9 eV. Sorted afterwards, those with a face that is said to be made neutral by a partly filled plane, or with a warning of a field, did no better than predicting no change, and those with a gap of over 6 eV were about 1.2 eV off. The work and the dipole are unchecked. About a fifth of the library was added after this comparison: most of its magnets, ordered alloys and semimetals, every crystal of over 24 atoms, and those with Pr, Nd or a noble gas.", "properties": {"valence offset": {"bar": "missed, with a mean error in a change of 0.92 eV, against a bar of 0.35 and 1.76 for predicting no change", "least_change_taken_as_resolved": "0.95 eV"}, "conduction offset": {"bar": "missed, with a mean error in a change of 0.70 eV, against a bar of 0.35 and 1.42 for predicting no change", "least_change_taken_as_resolved": "0.95 eV"}}}, "warnings": ["Only those faces of Sr₃SiO₅ that have small cells were tried, so it may have one of lower energy.", "Nothing tests how far the two crystals would react in time, or whether this interface could be grown. Other faces, endings or oxygen contents can give very different values."], "caution": "Some of these results are doubtful; see the notes after them.", "substrate": {"formula": "Sr3SiO5", "space_group": "P4/ncc", "lattice_lengths_A": [6.902, 6.902, 10.787], "face": "(110)", "cells_in_the_ending": 1, "outer_planes_before_relaxing": "Sr₂O₂, Sr₂ at 0.6 Å, O₄ at 1.2 Å, Sr₄Si₄O₄ at 2.4 Å (the cut goes through a plane of Sr₄O₄, and leaves it partly filled, with Sr₂O₂)", "on_the_relaxed_bare_face": "each element's outermost atom lies at a depth of 0.0 Å for O, 0.2 Å for Sr and 2.3 Å for Si", "hse06_gap_eV": 5.61, "r2scan_rvv10_gap_without_spin_orbit_coupling_eV": 4.64, "spin_orbit_coupling_included": true, "bare_ionisation_energy_eV": 4.76, "bare_electron_affinity_eV": -0.85}, "film": {"formula": "Mg2PN3", "space_group": "Cmc2_1", "lattice_lengths_A": [9.699, 5.637, 4.687], "face": "(100)", "cells_in_the_ending": 1, "outer_planes_before_relaxing": "Mg₂N₂, P₂N₂ at 1.6 Å, Mg₂N₂ at 3.1 Å", "on_the_relaxed_bare_face": "each element's outermost atom lies at a depth of 0.0 Å for Mg, 0.1 Å for N and 1.5 Å for P", "note": "The lattice lengths are the unstrained crystal's, and the bare levels the strained film's.", "hse06_gap_eV": 5.15, "r2scan_rvv10_gap_without_spin_orbit_coupling_eV": 4.32, "spin_orbit_coupling_included": false, "bare_ionisation_energy_eV": 4.33, "bare_electron_affinity_eV": -0.81}, "fit": "4 cells of Mg₂PN₃(100) on 1 of Sr₃SiO₅(110), with [001] along [1-10], in 105.3 Å² and 336 atoms; the film is strained by +4.1% and −4.3% in the plane and +0.4% along its normal", "values": {"valence_offset_eV": 2.24, "conduction_offset_eV": 1.78, "work_of_separation_J_per_m2": 1.46, "shortest_distance_across_A": 1.94, "interface_dipole_eV": 1.81, "alignment": "staggered (type II), with the lower conduction edge in Sr₃SiO₅ and the higher valence edge in Mg₂PN₃"}, "standard_errors": {}, "definitions": {"valence_offset_eV": "The film's valence edge less the substrate's.", "conduction_offset_eV": "The film's conduction edge less the substrate's.", "work_of_separation_J_per_m2": "The energy to part the interface into two relaxed slabs, with the film still strained.", "shortest_distance_across_A": "The shortest distance between an atom of the substrate and one of the film.", "interface_dipole_eV": "How far joining raises the film's levels against the substrate's, from where a common vacuum level puts them."}, "search": ["the learned potential PET-MAD, with D3's dispersion, relaxed 30 placings of 2 pairs of endings, and has a work of separation of 1.57 J/m² for this one", "Sr₃SiO₅ ends, before relaxing and in one cell of its face, in Sr₂O₂, Sr₂ at 0.6 Å, O₄ at 1.2 Å, Sr₄Si₄O₄ at 2.4 Å (the cut goes through a plane of Sr₄O₄, and leaves it partly filled, with Sr₂O₂)", "Mg₂PN₃ ends, before relaxing and in one cell of its face, in Mg₂N₂, P₂N₂ at 1.6 Å, Mg₂N₂ at 3.1 Å"], "other_endings": ["in the same DFT with Sr₃SiO₅ ending in Sr, Sr₂O₂ at 0.6 Å, Sr at 1.3 Å, O₄ at 1.8 Å (the cut goes through a plane of Sr₂, and leaves it partly filled, with Sr), which ranks 0.12 J/m² behind: valence offset +1.83 eV, conduction offset +1.37 eV, dipole +2.22 eV and work of separation 1.35 J/m², with a bare ionisation energy of 3.95 eV for Sr₃SiO₅ and Mg–O nearest across (its joined cell's furthest atom, of O, moved 1.42 Å; less sure, for states deep in a bare slab's gap and a rearranged joined cell)"], "bonding": "shortest distance across 1.94 Å (Mg–O, the film's atom first); contacts within 1.17 times their covalent radii and 0.7 Å of both atoms' shortest: Mg–O 5.7 per nm² at 1.94–2.21 Å, N–Sr 3.8 per nm² at 2.37–2.43 Å", "structure": {"cell_A": [[9.762, 0.0, 0.0], [0.0, 10.787, 0.0], [0.0, 0.0, 51.84]], "symbols": "Sr Sr O O Sr Sr O O O O O O O O Sr Sr Sr Sr Si Si Si Si O O O O O O O O Sr Sr Sr Sr Sr Sr O O O O Sr Sr O O O O O O O O Sr Sr Sr Sr Si Si Si Si O O O O O O O O Sr Sr Sr Sr Sr Sr O O O O Sr Sr O O O O O O O O Sr Sr Sr Sr Si Si Si Si O O O O O O O O Sr Sr Sr Sr Sr Sr O O O O Sr Sr O O O O O O O O Sr Sr Sr Sr Si Si Si Si O O O O O O O O Sr Sr Sr Sr O O Mg Mg N N P P N N N N Mg Mg Mg Mg N N P P N N N N Mg Mg Mg Mg N N P P N N N N Mg Mg Mg Mg N N P P N N N N Mg Mg Mg Mg N N P P N N N N Mg Mg Mg Mg N N P P N N N N Mg Mg Mg Mg N N P P N N N N Mg Mg Mg Mg N N P P N N N N Mg Mg Mg Mg N N P P N N N N Mg Mg Mg Mg N N P P N N N N Mg Mg Mg Mg N N P P N N N N Mg Mg Mg Mg N N P P N N N N Mg Mg Mg Mg N N P P N N N N Mg Mg Mg Mg N N P P N N N N Mg Mg Mg Mg N N P P N N N N Mg Mg Mg Mg N N P P N N N N Mg Mg", "substrate_atoms": 144, "positions_from_the_learned_potential_A": [[7.37, 10.73, 6.83], [7.28, 5.26, 6.84], [6.82, 2.92, 6.66], [7.82, 8.4, 6.65], [4.75, 2.41, 7.16], [0.11, 7.84, 7.16], [9.66, 4.8, 7.49], [5.17, 6.29, 7.67], [4.97, 10.26, 7.47], [9.49, 0.91, 7.68], [3.81, 4.11, 8.7], [8.55, 6.54, 9.05], [6.09, 1.14, 9.1], [1.08, 9.51, 8.71], [1.77, 2.73, 9.04], [3.11, 8.11, 9.04], [7.97, 2.67, 8.9], [6.67, 8.08, 8.87], [4.85, 0.07, 8.96], [9.75, 10.72, 8.95], [0.02, 5.46, 8.96], [4.9, 5.32, 8.93], [1.35, 6.38, 9.18], [6.3, 4.52, 9.28], [8.35, 9.92, 9.29], [3.52, 1.0, 9.2], [4.49, 6.31, 10.18], [9.68, 4.29, 10.09], [0.39, 0.93, 10.19], [4.95, 9.66, 10.07], [9.72, 8.13, 10.76], [4.92, 2.74, 10.76], [2.45, 0.07, 11.41], [7.27, 10.76, 11.38], [7.37, 5.36, 11.38], [2.43, 5.47, 11.41], [2.43, 2.98, 11.38], [7.24, 7.84, 11.42], [7.4, 2.45, 11.43], [2.45, 8.37, 11.38], [0.0, 2.7, 12.02], [4.88, 8.09, 12.02], [5.13, 4.4, 12.56], [0.25, 6.39, 12.56], [9.51, 9.79, 12.56], [4.63, 0.99, 12.56], [8.49, 4.4, 13.58], [3.61, 6.39, 13.58], [1.27, 0.99, 13.58], [6.15, 9.79, 13.58], [6.69, 2.7, 13.83], [7.95, 8.09, 13.83], [3.07, 2.7, 13.83], [1.81, 8.09, 13.83], [0.0, 0.0, 13.83], [4.88, 0.0, 13.83], [4.88, 5.39, 13.83], [0.0, 5.39, 13.83], [6.15, 6.39, 14.08], [1.27, 4.4, 14.08], [3.61, 9.79, 14.08], [8.49, 0.99, 14.08], [9.51, 6.39, 15.1], [4.63, 4.4, 15.1], [5.13, 0.99, 15.1], [0.25, 9.79, 15.1], [4.88, 8.09, 15.64], [0.0, 2.7, 15.64], [7.32, 0.08, 16.27], [2.44, 10.71, 16.27], [2.44, 5.32, 16.27], [7.32, 5.47, 16.27], [7.32, 2.98, 16.27], [2.44, 7.81, 16.27], [2.44, 2.42, 16.27], [7.32, 8.37, 16.27], [4.88, 2.7, 16.9], [0.0, 8.09, 16.9], [0.25, 4.4, 17.44], [5.13, 6.39, 17.44], [4.63, 9.79, 17.44], [9.51, 0.99, 17.44], [3.61, 4.4, 18.46], [8.49, 6.39, 18.46], [6.15, 0.99, 18.46], [1.27, 9.79, 18.46], [1.81, 2.7, 18.71], [3.07, 8.09, 18.71], [7.95, 2.7, 18.71], [6.69, 8.09, 18.71], [4.88, 0.0, 18.71], [0.0, 0.0, 18.71], [0.0, 5.39, 18.71], [4.88, 5.39, 18.71], [1.27, 6.39, 18.96], [6.15, 4.4, 18.96], [8.49, 9.79, 18.96], [3.61, 0.99, 18.96], [4.63, 6.39, 19.98], [9.51, 4.4, 19.98], [0.25, 0.99, 19.98], [5.13, 9.79, 19.98], [9.74, 8.09, 20.51], [4.9, 2.69, 20.5], [2.5, 0.04, 21.12], [7.39, 10.73, 21.17], [7.25, 5.36, 21.14], [2.39, 5.43, 21.14], [2.53, 2.93, 21.08], [7.41, 7.83, 21.14], [7.23, 2.43, 21.1], [2.35, 8.33, 21.07], [0.01, 2.7, 21.74], [4.9, 8.09, 21.75], [5.04, 4.27, 22.68], [0.05, 6.6, 22.9], [9.53, 9.67, 22.62], [4.88, 1.19, 22.81], [8.35, 4.37, 23.12], [3.52, 6.37, 23.23], [1.38, 0.88, 23.25], [6.31, 9.74, 23.28], [6.72, 2.67, 23.46], [7.98, 8.04, 23.6], [3.08, 2.79, 23.46], [1.8, 8.25, 23.43], [9.73, 0.13, 23.65], [5.02, 10.62, 23.7], [4.88, 5.55, 23.67], [9.61, 5.18, 23.69], [6.09, 6.6, 23.5], [1.19, 4.29, 23.37], [3.72, 9.7, 23.36], [8.58, 1.25, 23.47], [9.55, 5.28, 25.33], [4.71, 5.21, 25.27], [4.99, 0.02, 25.33], [0.06, 10.49, 25.22], [4.85, 8.05, 25.31], [0.05, 2.62, 25.41], [2.5, 0.14, 25.5], [2.25, 5.63, 25.48], [2.59, 8.03, 25.67], [2.32, 2.56, 25.69], [5.0, 2.22, 45.18], [7.44, 0.41, 45.19], [7.05, 2.37, 45.09], [4.61, 0.26, 45.09], [4.96, 10.3, 43.71], [2.52, 3.11, 43.71], [6.66, 10.02, 43.69], [4.22, 3.39, 43.68], [4.6, 0.25, 42.31], [7.04, 2.37, 42.31], [7.38, 0.37, 42.08], [4.94, 2.25, 42.08], [4.94, 10.34, 40.41], [7.38, 3.07, 40.41], [7.04, 10.45, 40.18], [4.59, 2.96, 40.18], [4.96, 2.2, 38.81], [2.52, 0.43, 38.81], [6.66, 1.94, 38.82], [4.22, 0.68, 38.81], [4.6, 2.96, 37.44], [7.03, 10.45, 37.45], [7.38, 3.07, 37.21], [4.94, 10.34, 37.22], [4.94, 2.25, 35.54], [7.38, 0.37, 35.54], [7.04, 2.36, 35.31], [4.59, 0.26, 35.31], [4.96, 10.29, 33.95], [2.52, 3.12, 33.95], [6.66, 10.03, 33.95], [4.22, 3.38, 33.94], [4.6, 0.26, 32.58], [7.03, 2.36, 32.58], [7.36, 0.37, 32.31], [4.93, 2.25, 32.34], [4.84, 10.34, 30.59], [7.49, 3.09, 30.74], [7.0, 10.39, 30.42], [4.46, 2.9, 30.47], [4.97, 2.23, 29.11], [2.46, 0.45, 29.01], [6.65, 1.91, 29.27], [4.19, 0.73, 28.87], [4.88, 3.1, 27.76], [7.24, 10.58, 27.66], [7.14, 3.23, 27.81], [5.26, 10.61, 27.31], [5.0, 7.62, 45.18], [7.44, 5.8, 45.19], [7.05, 7.76, 45.09], [4.61, 5.65, 45.09], [4.96, 4.91, 43.71], [2.52, 8.5, 43.71], [6.66, 4.63, 43.69], [4.22, 8.78, 43.68], [4.6, 5.65, 42.31], [7.04, 7.76, 42.31], [7.38, 5.77, 42.08], [4.94, 7.64, 42.08], [4.94, 4.94, 40.41], [7.38, 8.47, 40.41], [7.04, 5.06, 40.18], [4.59, 8.35, 40.18], [4.96, 7.59, 38.81], [2.52, 5.82, 38.81], [6.66, 7.33, 38.82], [4.22, 6.08, 38.81], [4.6, 8.35, 37.44], [7.03, 5.06, 37.45], [7.38, 8.46, 37.21], [4.94, 4.95, 37.22], [4.94, 7.64, 35.54], [7.38, 5.77, 35.54], [7.04, 7.75, 35.31], [4.59, 5.66, 35.31], [4.96, 4.89, 33.95], [2.52, 8.52, 33.95], [6.66, 4.64, 33.95], [4.22, 8.78, 33.94], [4.6, 5.65, 32.58], [7.03, 7.76, 32.58], [7.34, 5.75, 32.3], [4.92, 7.65, 32.31], [4.79, 4.92, 30.58], [7.51, 8.49, 30.76], [6.92, 4.98, 30.42], [4.43, 8.33, 30.43], [4.96, 7.64, 29.09], [2.48, 5.83, 29.01], [6.62, 7.33, 29.3], [4.19, 6.15, 28.83], [4.89, 8.53, 27.71], [7.13, 5.26, 27.65], [7.25, 8.58, 27.83], [5.13, 5.04, 27.26], [0.12, 2.22, 45.18], [2.56, 0.41, 45.19], [2.17, 2.37, 45.09], [9.49, 0.26, 45.09], [0.08, 10.3, 43.71], [7.4, 3.11, 43.71], [1.78, 10.02, 43.69], [9.1, 3.39, 43.68], [9.48, 0.25, 42.31], [2.16, 2.37, 42.31], [2.5, 0.37, 42.08], [0.06, 2.25, 42.08], [0.06, 10.34, 40.41], [2.5, 3.07, 40.41], [2.16, 10.45, 40.18], [9.47, 2.96, 40.18], [0.08, 2.2, 38.81], [7.4, 0.43, 38.81], [1.78, 1.94, 38.82], [9.1, 0.68, 38.81], [9.48, 2.96, 37.44], [2.15, 10.45, 37.45], [2.5, 3.07, 37.21], [0.06, 10.34, 37.22], [0.06, 2.25, 35.54], [2.5, 0.37, 35.54], [2.16, 2.36, 35.31], [9.47, 0.26, 35.31], [0.08, 10.29, 33.95], [7.4, 3.12, 33.95], [1.78, 10.03, 33.95], [9.1, 3.38, 33.94], [9.48, 0.26, 32.58], [2.15, 2.36, 32.58], [2.53, 0.4, 32.37], [0.09, 2.24, 32.37], [0.15, 10.39, 30.67], [2.39, 3.06, 30.64], [2.23, 10.57, 30.47], [9.58, 2.99, 30.47], [0.05, 2.26, 29.03], [7.45, 0.44, 29.11], [1.75, 1.99, 28.94], [9.12, 0.73, 29.15], [9.2, 3.01, 27.74], [1.95, 10.38, 27.77], [2.77, 3.1, 27.48], [9.55, 10.25, 27.34], [0.12, 7.62, 45.18], [2.56, 5.8, 45.19], [2.17, 7.76, 45.09], [9.49, 5.65, 45.09], [0.08, 4.91, 43.71], [7.4, 8.5, 43.71], [1.78, 4.63, 43.69], [9.1, 8.78, 43.68], [9.48, 5.65, 42.31], [2.16, 7.76, 42.31], [2.5, 5.77, 42.08], [0.06, 7.64, 42.08], [0.06, 4.94, 40.41], [2.5, 8.47, 40.41], [2.16, 5.06, 40.18], [9.47, 8.35, 40.18], [0.08, 7.59, 38.81], [7.4, 5.82, 38.81], [1.78, 7.33, 38.82], [9.1, 6.08, 38.81], [9.48, 8.35, 37.44], [2.15, 5.06, 37.45], [2.5, 8.46, 37.21], [0.06, 4.95, 37.22], [0.06, 7.64, 35.54], [2.5, 5.77, 35.54], [2.16, 7.75, 35.31], [9.47, 5.66, 35.31], [0.08, 4.89, 33.95], [7.4, 8.52, 33.95], [1.78, 4.64, 33.95], [9.1, 8.78, 33.94], [9.48, 5.65, 32.58], [2.15, 7.76, 32.58], [2.54, 5.79, 32.37], [0.08, 7.63, 32.37], [0.18, 4.97, 30.68], [2.37, 8.49, 30.65], [2.28, 5.13, 30.47], [9.58, 8.4, 30.48], [0.03, 7.61, 29.06], [7.38, 5.85, 29.14], [1.73, 7.34, 29.01], [9.06, 6.11, 29.24], [9.26, 8.28, 27.72], [1.98, 4.98, 27.76], [2.59, 8.49, 27.54], [9.4, 5.12, 27.4]], "relaxed_positions_A": [[7.37, 10.73, 6.83], [7.28, 5.26, 6.84], [6.82, 2.92, 6.66], [7.82, 8.4, 6.65], [4.75, 2.41, 7.16], [0.11, 7.84, 7.16], [9.66, 4.8, 7.49], [5.17, 6.29, 7.67], [4.97, 10.26, 7.47], [9.49, 0.91, 7.68], [3.81, 4.11, 8.7], [8.55, 6.54, 9.05], [6.09, 1.14, 9.1], [1.08, 9.51, 8.71], [1.77, 2.73, 9.04], [3.11, 8.11, 9.04], [7.97, 2.67, 8.9], [6.67, 8.08, 8.87], [4.85, 0.07, 8.96], [9.75, 10.72, 8.95], [0.02, 5.46, 8.96], [4.9, 5.32, 8.93], [1.35, 6.38, 9.18], [6.3, 4.52, 9.28], [8.35, 9.92, 9.29], [3.52, 1.0, 9.2], [4.49, 6.31, 10.18], [9.68, 4.29, 10.09], [0.39, 0.93, 10.19], [4.95, 9.66, 10.07], [9.72, 8.13, 10.76], [4.92, 2.74, 10.76], [2.45, 0.07, 11.41], [7.27, 10.76, 11.38], [7.37, 5.36, 11.38], [2.43, 5.47, 11.41], [2.43, 2.98, 11.38], [7.24, 7.84, 11.42], [7.4, 2.45, 11.43], [2.45, 8.37, 11.38], [0.0, 2.7, 12.02], [4.88, 8.09, 12.02], [5.13, 4.4, 12.56], [0.25, 6.39, 12.56], [9.51, 9.79, 12.56], [4.63, 0.99, 12.56], [8.49, 4.4, 13.58], [3.61, 6.39, 13.58], [1.27, 0.99, 13.58], [6.15, 9.79, 13.58], [6.69, 2.7, 13.83], [7.95, 8.09, 13.83], [3.07, 2.7, 13.83], [1.81, 8.09, 13.83], [0.0, 0.0, 13.83], [4.88, 0.0, 13.83], [4.88, 5.39, 13.83], [0.0, 5.39, 13.83], [6.15, 6.39, 14.08], [1.27, 4.4, 14.08], [3.61, 9.79, 14.08], [8.49, 0.99, 14.08], [9.51, 6.39, 15.1], [4.63, 4.4, 15.1], [5.13, 0.99, 15.1], [0.25, 9.79, 15.1], [4.88, 8.09, 15.64], [0.0, 2.7, 15.64], [7.32, 0.08, 16.27], [2.44, 10.71, 16.27], [2.44, 5.32, 16.27], [7.32, 5.47, 16.27], [7.32, 2.98, 16.27], [2.44, 7.81, 16.27], [2.44, 2.42, 16.27], [7.32, 8.37, 16.27], [4.88, 2.7, 16.9], [0.0, 8.09, 16.9], [0.25, 4.4, 17.44], [5.13, 6.39, 17.44], [4.63, 9.79, 17.44], [9.51, 0.99, 17.44], [3.61, 4.4, 18.46], [8.49, 6.39, 18.46], [6.15, 0.99, 18.46], [1.27, 9.79, 18.46], [1.81, 2.7, 18.71], [3.07, 8.09, 18.71], [7.95, 2.7, 18.71], [6.69, 8.09, 18.71], [4.88, 0.0, 18.71], [0.0, 0.0, 18.71], [0.0, 5.39, 18.71], [4.88, 5.39, 18.71], [1.27, 6.39, 18.96], [6.15, 4.4, 18.96], [8.49, 9.79, 18.96], [3.61, 0.99, 18.96], [4.63, 6.39, 19.98], [9.51, 4.4, 19.98], [0.25, 0.99, 19.98], [5.13, 9.79, 19.98], [9.72, 8.08, 20.53], [4.91, 2.69, 20.53], [2.49, 0.05, 21.14], [7.4, 10.73, 21.2], [7.23, 5.36, 21.19], [2.38, 5.44, 21.16], [2.52, 2.92, 21.07], [7.39, 7.84, 21.12], [7.23, 2.44, 21.11], [2.34, 8.32, 21.06], [-0.01, 2.69, 21.75], [4.89, 8.09, 21.74], [5.05, 4.27, 22.66], [-0.0, 6.6, 22.87], [9.52, 9.68, 22.57], [4.88, 1.2, 22.8], [8.34, 4.34, 23.16], [3.52, 6.37, 23.22], [1.35, 0.91, 23.23], [6.28, 9.73, 23.23], [6.69, 2.66, 23.57], [7.96, 8.07, 23.63], [3.07, 2.82, 23.46], [1.78, 8.26, 23.44], [9.72, 0.13, 23.63], [5.0, 10.61, 23.67], [4.88, 5.56, 23.66], [9.61, 5.19, 23.68], [6.1, 6.6, 23.46], [1.19, 4.32, 23.32], [3.68, 9.72, 23.31], [8.54, 1.22, 23.46], [9.58, 5.28, 25.31], [4.72, 5.2, 25.25], [4.98, -0.01, 25.3], [0.08, 10.43, 25.18], [4.84, 8.06, 25.29], [0.03, 2.62, 25.41], [2.51, 0.17, 25.49], [2.25, 5.64, 25.47], [2.59, 8.04, 25.65], [2.3, 2.59, 25.67], [5.01, 2.23, 45.18], [7.45, 0.41, 45.18], [7.06, 2.37, 45.09], [4.62, 0.26, 45.09], [4.98, 10.3, 43.71], [2.54, 3.11, 43.71], [6.68, 10.03, 43.68], [4.24, 3.39, 43.68], [4.61, 0.26, 42.31], [7.05, 2.37, 42.31], [7.39, 0.38, 42.08], [4.95, 2.25, 42.08], [4.95, 10.34, 40.41], [7.39, 3.07, 40.41], [7.05, 10.45, 40.18], [4.61, 2.96, 40.18], [4.97, 2.2, 38.81], [2.54, 0.43, 38.81], [6.67, 1.94, 38.82], [4.23, 0.69, 38.81], [4.61, 2.96, 37.44], [7.05, 10.45, 37.45], [7.39, 3.07, 37.21], [4.95, 10.34, 37.22], [4.95, 2.25, 35.54], [7.39, 0.38, 35.54], [7.05, 2.36, 35.31], [4.61, 0.27, 35.31], [4.97, 10.29, 33.94], [2.54, 3.13, 33.94], [6.67, 10.03, 33.95], [4.23, 3.38, 33.94], [4.61, 0.26, 32.57], [7.05, 2.36, 32.58], [7.37, 0.37, 32.32], [4.94, 2.25, 32.34], [4.86, 10.34, 30.6], [7.49, 3.09, 30.74], [7.02, 10.4, 30.4], [4.49, 2.9, 30.44], [5.0, 2.22, 29.09], [2.49, 0.46, 29.01], [6.68, 1.91, 29.24], [4.21, 0.72, 28.86], [4.9, 3.07, 27.71], [7.27, 10.59, 27.63], [7.17, 3.22, 27.79], [5.27, 10.58, 27.32], [5.01, 7.62, 45.18], [7.45, 5.8, 45.18], [7.06, 7.76, 45.09], [4.62, 5.65, 45.09], [4.98, 4.91, 43.71], [2.54, 8.51, 43.71], [6.68, 4.63, 43.68], [4.24, 8.78, 43.68], [4.61, 5.65, 42.31], [7.05, 7.77, 42.31], [7.39, 5.77, 42.08], [4.95, 7.65, 42.08], [4.95, 4.95, 40.41], [7.39, 8.47, 40.41], [7.05, 5.06, 40.18], [4.61, 8.36, 40.18], [4.97, 7.59, 38.81], [2.54, 5.82, 38.81], [6.67, 7.34, 38.82], [4.23, 6.08, 38.81], [4.61, 8.35, 37.44], [7.05, 5.06, 37.45], [7.39, 8.47, 37.21], [4.95, 4.95, 37.22], [4.95, 7.64, 35.54], [7.39, 5.77, 35.54], [7.05, 7.76, 35.31], [4.61, 5.66, 35.31], [4.97, 4.9, 33.94], [2.54, 8.52, 33.94], [6.67, 4.64, 33.95], [4.23, 8.78, 33.94], [4.61, 5.66, 32.57], [7.05, 7.76, 32.58], [7.36, 5.76, 32.32], [4.93, 7.65, 32.32], [4.82, 4.93, 30.59], [7.51, 8.49, 30.76], [6.95, 4.99, 30.41], [4.47, 8.33, 30.41], [4.99, 7.63, 29.07], [2.51, 5.83, 29.01], [6.66, 7.34, 29.27], [4.22, 6.14, 28.84], [4.92, 8.5, 27.68], [7.17, 5.25, 27.64], [7.3, 8.57, 27.8], [5.15, 5.04, 27.27], [0.13, 2.23, 45.18], [2.57, 0.41, 45.18], [2.18, 2.37, 45.09], [9.5, 0.26, 45.09], [0.1, 10.3, 43.71], [7.42, 3.11, 43.71], [1.8, 10.03, 43.68], [9.12, 3.39, 43.68], [9.49, 0.26, 42.31], [2.17, 2.37, 42.31], [2.51, 0.38, 42.08], [0.07, 2.25, 42.08], [0.07, 10.34, 40.41], [2.51, 3.07, 40.41], [2.17, 10.45, 40.18], [9.49, 2.96, 40.18], [0.09, 2.2, 38.81], [7.42, 0.43, 38.81], [1.79, 1.94, 38.82], [9.11, 0.69, 38.81], [9.49, 2.96, 37.44], [2.17, 10.45, 37.45], [2.51, 3.07, 37.21], [0.07, 10.34, 37.22], [0.07, 2.25, 35.54], [2.51, 0.38, 35.54], [2.17, 2.36, 35.31], [9.49, 0.27, 35.31], [0.09, 10.29, 33.94], [7.42, 3.13, 33.94], [1.79, 10.03, 33.95], [9.11, 3.38, 33.94], [9.49, 0.26, 32.57], [2.17, 2.36, 32.58], [2.54, 0.4, 32.37], [0.1, 2.24, 32.37], [0.16, 10.38, 30.68], [2.42, 3.06, 30.64], [2.24, 10.57, 30.46], [9.59, 2.99, 30.46], [0.07, 2.24, 29.04], [7.48, 0.44, 29.09], [1.77, 2.0, 28.94], [9.15, 0.72, 29.14], [9.25, 3.0, 27.72], [1.97, 10.41, 27.75], [2.77, 3.11, 27.48], [9.59, 10.25, 27.37], [0.13, 7.62, 45.18], [2.57, 5.8, 45.18], [2.18, 7.76, 45.09], [9.5, 5.65, 45.09], [0.1, 4.91, 43.71], [7.42, 8.51, 43.71], [1.8, 4.63, 43.68], [9.12, 8.78, 43.68], [9.49, 5.65, 42.31], [2.17, 7.77, 42.31], [2.51, 5.77, 42.08], [0.07, 7.65, 42.08], [0.07, 4.95, 40.41], [2.51, 8.47, 40.41], [2.17, 5.06, 40.18], [9.49, 8.36, 40.18], [0.09, 7.59, 38.81], [7.42, 5.82, 38.81], [1.79, 7.34, 38.82], [9.11, 6.08, 38.81], [9.49, 8.35, 37.44], [2.17, 5.06, 37.45], [2.51, 8.47, 37.21], [0.07, 4.95, 37.22], [0.07, 7.64, 35.54], [2.51, 5.77, 35.54], [2.17, 7.76, 35.31], [9.49, 5.66, 35.31], [0.09, 4.9, 33.94], [7.42, 8.52, 33.94], [1.79, 4.64, 33.95], [9.11, 8.78, 33.94], [9.49, 5.66, 32.57], [2.17, 7.76, 32.58], [2.55, 5.79, 32.37], [0.1, 7.63, 32.37], [0.19, 4.97, 30.69], [2.4, 8.49, 30.66], [2.29, 5.13, 30.46], [9.59, 8.39, 30.48], [0.06, 7.6, 29.07], [7.41, 5.85, 29.13], [1.76, 7.34, 29.02], [9.09, 6.1, 29.23], [9.31, 8.27, 27.72], [2.01, 5.0, 27.74], [2.56, 8.5, 27.53], [9.45, 5.1, 27.42]], "largest_force_eV_per_A": 0.056}, "notes_on_the_results": {"warnings": ["Sr₃SiO₅'s bare levels, and so the dipole, are those of its partly filled plane, and may be far from a real surface's. So may the line-up, where the crystals hardly bond."]}, "run_times": ["structure search with the learned potential PET-MAD and D3 (336 atoms): 1,149 s on 16 vCPUs (AMD EPYC).", "r²SCAN+rVV10 potentials and edges of a bulk crystal in our DFT code, 2 runs (12 to 36 atoms): 10 to 14 s each on 16 vCPUs (AMD EPYC, Intel Xeon).", "HSE06 band edges of a bulk crystal in our DFT code (36 atoms): 8 s on 60 vCPUs (AMD EPYC).", "HSE06 band edges of a bulk crystal in our DFT code (12 atoms): 14 s on 16 vCPUs (AMD EPYC).", "r²SCAN+rVV10 relaxation of a slab in our DFT code, 5 runs (144 to 336 atoms): 142 to 3,545 s each on 16 vCPUs (AMD EPYC, Intel Xeon).", "r²SCAN+rVV10 single point of a slab in our DFT code, 5 runs (144 to 336 atoms): 72 to 472 s each on 16 vCPUs (AMD EPYC, Intel Xeon)."]}